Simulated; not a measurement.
{"series": "Wet etching by HF₂⁻, with 3 further water molecules: Ge–OH, with H or GeH₃ on the centre", "what_changes": "the number of GeH₃ groups on the centre", "about": "These values are gathered from the members' own records, and the series may have further members that aren't given here. A pair of members is compared in the methods that have both. The methods disagree on it if two put it in opposite orders, each by more than any stated margin, and it's otherwise too close to tell if one is within that margin. Signs are counted likewise. A percentage is null where the mean size is within the margin. Agreement between methods doesn't show that they're right.", "quantities": [{"quantity": "the free-energy barrier at 25 °C, in kJ/mol, as the largest rise from the separate reactants, their complex or an intermediate", "methods_and_checks": ["Each cluster is a free molecule, whose name gives the bond that breaks after a dash, or as atoms 1 and 2 of its SMILES, and one step's rate isn't a film's etch rate. The functionals' values are def2-TZVPD single points by PySCF 2.15.1, in SMD water unless another continuum is named, on B3LYP-D4's structures, which a learned potential proposed, and with B3LYP-D4's vibrations. Any CCSD(T) is Psi4 1.11's DLPNO, with MP2's correction to the basis limit and ωB97M-V's solvation. The separate reactants are the cluster alone, and the etchant with its waters, each at 1 mol/L but for water, which is pure. Every method's barrier is along the path whose top is the lowest found by ωB97M-V, though it may start from a minimum beside that path, and every method's highest free energy is on that same path, which needn't be the lowest by the other methods. These calculations missed their check against measurements. ωB97M-V's barriers are 13 kJ/mol (17%) off on average for molecules in water, and order 49 of 53 clearly different pairs rightly, but its differences are about as far off as the measured ones are large. Against films' etch rates it's 27 kJ/mol (30%) off for Si, Ge and their compounds, and 44 (54%) too low for metals' oxides. It orders only 24 of 35 clear pairs of films rightly, and wrongly makes nitride faster than silica in dilute HF, and Ge slower than Si in H₂O₂."], "members": [{"member": "GeH₃–OH", "note": "Associative. Its record lists a doubt.", "ωB97M-V": 65.6, "PBE0-D3(BJ)": 63.5, "r²SCAN-D4": 62.0, "LC-ωPBE-D3(BJ)": 66.1, "CCSD(T)": 70.3, "ωB97M-V in C-PCM": 68.9}, {"member": "GeH₂(GeH₃)–OH", "note": "Associative. Its record lists a doubt.", "ωB97M-V": 64.6, "PBE0-D3(BJ)": 64.1, "r²SCAN-D4": 61.4, "LC-ωPBE-D3(BJ)": 65.5, "ωB97M-V in C-PCM": 69.2}, {"member": "GeH(GeH₃)₂–OH", "note": "Associative.", "ωB97M-V": 59.0, "PBE0-D3(BJ)": 59.4, "r²SCAN-D4": 46.4, "LC-ωPBE-D3(BJ)": 60.3, "ωB97M-V in C-PCM": 59.1}, {"member": "Ge(GeH₃)₃–OH", "note": "Associative.", "ωB97M-V": 50.8, "PBE0-D3(BJ)": 56.2, "r²SCAN-D4": 48.9, "LC-ωPBE-D3(BJ)": 53.9, "ωB97M-V in C-PCM": 49.8}], "agreement": {"margin": 4.0, "all methods": {"on_each_member's_sign": {"agree": 4, "disagree": 0}, "on_each_pair's_order": {"agree": 4, "disagree": 0, "too_close_to_tell": 2}}, "PBE0-D3(BJ) against ωB97M-V": {"on_each_member's_sign": {"agree": 4, "disagree": 0}, "on_each_pair's_order": {"agree": 4, "disagree": 0, "too_close_to_tell": 2}, "mean_difference": 0.8, "mean_absolute_difference_as_percent_of_the_mean_size": 3.5, "mean_absolute_difference_in_changes_between_members_as_percent_of_their_mean_size": 46.8}, "r²SCAN-D4 against ωB97M-V": {"on_each_member's_sign": {"agree": 4, "disagree": 0}, "on_each_pair's_order": {"agree": 4, "disagree": 0, "too_close_to_tell": 2}, "mean_difference": -5.32, "mean_absolute_difference_as_percent_of_the_mean_size": 8.9, "mean_absolute_difference_in_changes_between_members_as_percent_of_their_mean_size": 65.0}, "LC-ωPBE-D3(BJ) against ωB97M-V": {"on_each_member's_sign": {"agree": 4, "disagree": 0}, "on_each_pair's_order": {"agree": 5, "disagree": 0, "too_close_to_tell": 1}, "mean_difference": 1.45, "mean_absolute_difference_as_percent_of_the_mean_size": 2.4, "mean_absolute_difference_in_changes_between_members_as_percent_of_their_mean_size": 16.4}, "ωB97M-V in C-PCM against ωB97M-V": {"on_each_member's_sign": {"agree": 4, "disagree": 0}, "on_each_pair's_order": {"agree": 5, "disagree": 0, "too_close_to_tell": 1}, "mean_difference": 1.75, "mean_absolute_difference_as_percent_of_the_mean_size": 3.8, "mean_absolute_difference_in_changes_between_members_as_percent_of_their_mean_size": 40.0}}}, {"quantity": "the path's highest free energy above the separate reactants at 25 °C, in kJ/mol", "methods_and_checks": ["Each cluster is a free molecule, whose name gives the bond that breaks after a dash, or as atoms 1 and 2 of its SMILES, and one step's rate isn't a film's etch rate. The functionals' values are def2-TZVPD single points by PySCF 2.15.1, in SMD water unless another continuum is named, on B3LYP-D4's structures, which a learned potential proposed, and with B3LYP-D4's vibrations. Any CCSD(T) is Psi4 1.11's DLPNO, with MP2's correction to the basis limit and ωB97M-V's solvation. The separate reactants are the cluster alone, and the etchant with its waters, each at 1 mol/L but for water, which is pure. Every method's barrier is along the path whose top is the lowest found by ωB97M-V, though it may start from a minimum beside that path, and every method's highest free energy is on that same path, which needn't be the lowest by the other methods. These calculations missed their check against measurements. ωB97M-V's barriers are 13 kJ/mol (17%) off on average for molecules in water, and order 49 of 53 clearly different pairs rightly, but its differences are about as far off as the measured ones are large. Against films' etch rates it's 27 kJ/mol (30%) off for Si, Ge and their compounds, and 44 (54%) too low for metals' oxides. It orders only 24 of 35 clear pairs of films rightly, and wrongly makes nitride faster than silica in dilute HF, and Ge slower than Si in H₂O₂."], "members": [{"member": "GeH₃–OH", "ωB97M-V": 65.6, "PBE0-D3(BJ)": 63.5, "r²SCAN-D4": 62.0, "LC-ωPBE-D3(BJ)": 66.1, "CCSD(T)": 70.3, "ωB97M-V in C-PCM": 68.9}, {"member": "GeH₂(GeH₃)–OH", "ωB97M-V": 64.6, "PBE0-D3(BJ)": 64.1, "r²SCAN-D4": 61.4, "LC-ωPBE-D3(BJ)": 65.5, "ωB97M-V in C-PCM": 69.2}, {"member": "GeH(GeH₃)₂–OH", "ωB97M-V": 59.0, "PBE0-D3(BJ)": 59.4, "r²SCAN-D4": 46.4, "LC-ωPBE-D3(BJ)": 60.3, "ωB97M-V in C-PCM": 59.1}, {"member": "Ge(GeH₃)₃–OH", "ωB97M-V": 50.8, "PBE0-D3(BJ)": 56.2, "r²SCAN-D4": 48.9, "LC-ωPBE-D3(BJ)": 53.9, "ωB97M-V in C-PCM": 49.8}], "agreement": {"margin": 4.0, "all methods": {"on_each_member's_sign": {"agree": 4, "disagree": 0}, "on_each_pair's_order": {"agree": 4, "disagree": 0, "too_close_to_tell": 2}}, "PBE0-D3(BJ) against ωB97M-V": {"on_each_member's_sign": {"agree": 4, "disagree": 0}, "on_each_pair's_order": {"agree": 4, "disagree": 0, "too_close_to_tell": 2}, "mean_difference": 0.8, "mean_absolute_difference_as_percent_of_the_mean_size": 3.5, "mean_absolute_difference_in_changes_between_members_as_percent_of_their_mean_size": 46.8}, "r²SCAN-D4 against ωB97M-V": {"on_each_member's_sign": {"agree": 4, "disagree": 0}, "on_each_pair's_order": {"agree": 4, "disagree": 0, "too_close_to_tell": 2}, "mean_difference": -5.32, "mean_absolute_difference_as_percent_of_the_mean_size": 8.9, "mean_absolute_difference_in_changes_between_members_as_percent_of_their_mean_size": 65.0}, "LC-ωPBE-D3(BJ) against ωB97M-V": {"on_each_member's_sign": {"agree": 4, "disagree": 0}, "on_each_pair's_order": {"agree": 5, "disagree": 0, "too_close_to_tell": 1}, "mean_difference": 1.45, "mean_absolute_difference_as_percent_of_the_mean_size": 2.4, "mean_absolute_difference_in_changes_between_members_as_percent_of_their_mean_size": 16.4}, "ωB97M-V in C-PCM against ωB97M-V": {"on_each_member's_sign": {"agree": 4, "disagree": 0}, "on_each_pair's_order": {"agree": 5, "disagree": 0, "too_close_to_tell": 1}, "mean_difference": 1.75, "mean_absolute_difference_as_percent_of_the_mean_size": 3.8, "mean_absolute_difference_in_changes_between_members_as_percent_of_their_mean_size": 40.0}}}]}